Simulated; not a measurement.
{"material": "amorphous Ge₄₀Se₆₀", "family": "chalcogenide glasses", "design": {"Ge": 40, "As": 0, "Sb": 0, "Si": 0, "Ga": 0, "chalcogens": {"Se": 100}}, "nominal_atomic_percent": {"Ge": 40, "Se": 60.0}, "method": "One small cell of this glass, which a learned potential quenched from the melt. r²SCAN-D3 in the DFT code relaxed the atoms without spin, in a cell whose volume the potential had set, and HSE06 was run on the result. A gap lies between a cell's highest filled and lowest empty levels at Γ. The gap without tail states leaves about four orbitals per hundred atoms out of each band. The formation energy is from the elements' crystals, with no correction. The quench is many orders of magnitude faster than any real melt's, and the glass has no hydrogen or pores, so a deposited film may be denser or lighter. This composition may crystallise or unmix when it is really melted. In tests r²SCAN-D3 lowered the potential's resting cells by 20 to 75 meV/atom, so the potential's structures are approximate.", "check_against_measurements": "None of these values has been checked against measurements.", "atoms_in_the_cell": {"Ge": 32, "Se": 48}, "shows_crystalline_order": false, "formation_energy_ev_per_atom": -0.194, "r2scan_gap_ev": 1.241, "r2scan_gap_without_tail_states_ev": 1.656, "hse06_gap_ev": 1.686, "hse06_gap_without_tail_states_ev": 2.125, "relaxation": {"converged": true, "steps": 21, "energy_change_ev": -3.431, "largest_force_left_ev_per_angstrom": 0.051}, "structure_from_the_learned_potential": {"cubic_cell_side_angstrom": 13.238, "positions_angstrom": {"Ge": [[3.153, 7.554, 7.417], [0.043, 9.644, 7.478], [12.868, 7.255, 4.726], [3.696, 0.564, 2.398], [10.785, 1.399, 2.919], [12.353, 8.218, 11.106], [9.662, 0.921, 11.51], [6.174, 2.974, 5.302], [0.482, 1.605, 4.106], [2.896, 5.072, 13.18], [3.817, 0.875, 7.124], [9.551, 3.533, 13.207], [9.165, 10.664, 12.383], [6.177, 7.717, 5.727], [1.626, 1.503, 9.978], [3.03, 12.307, 12.759], [12.436, 11.184, 3.691], [5.638, 5.448, 8.239], [2.761, 5.066, 10.547], [8.085, 11.732, 9.336], [9.949, 9.061, 5.579], [5.102, 4.899, 2.716], [12.092, 8.483, 1.584], [9.819, 9.9, 9.062], [2.224, 8.729, 12.372], [9.778, 11.193, 2.923], [6.607, 5.415, 11.914], [13.038, 4.651, 2.028], [4.171, 10.342, 3.201], [1.767, 12.807, 7.049], [5.811, 12.958, 6.296], [5.379, 7.901, 0.855]], "Se": [[6.749, 3.071, 3.039], [0.114, 0.699, 8.274], [9.484, 8.666, 11.107], [9.165, 9.535, 1.234], [7.559, 1.325, 6.296], [11.455, 1.446, 5.169], [1.701, 7.394, 10.44], [7.148, 11.558, 11.559], [8.842, 5.725, 12.697], [3.954, 1.495, 9.42], [2.343, 11.654, 1.764], [8.86, 0.122, 2.43], [11.639, 10.791, 6.08], [3.308, 4.989, 7.95], [11.223, 2.708, 11.751], [10.556, 7.247, 4.111], [0.092, 9.805, 12.894], [12.776, 0.663, 1.917], [6.283, 11.181, 7.813], [5.627, 7.837, 8.322], [12.249, 10.316, 9.531], [3.689, 10.402, 11.506], [0.689, 9.034, 3.488], [2.963, 7.401, 1.138], [8.272, 10.414, 4.649], [6.648, 4.136, 9.914], [9.089, 0.67, 9.211], [0.019, 7.3, 7.1], [2.218, 10.545, 7.675], [0.779, 3.726, 10.305], [1.609, 3.379, 1.075], [4.806, 0.457, 0.179], [0.646, 5.183, 4.19], [10.497, 3.749, 2.253], [1.085, 0.173, 11.912], [6.725, 6.758, 2.425], [9.336, 8.056, 7.604], [5.148, 4.115, 0.188], [12.679, 6.364, 0.444], [5.705, 7.586, 11.738], [5.721, 10.169, 1.32], [1.318, 12.513, 4.727], [10.886, 12.275, 12.349], [3.801, 2.646, 5.501], [6.934, 5.134, 6.242], [3.854, 7.366, 5.056], [7.889, 1.868, 12.808], [5.468, 12.444, 3.822]]}}, "structure_relaxed_by_dft": {"cubic_cell_side_angstrom": 13.238, "positions_angstrom": {"Ge": [[3.717, 7.983, 7.296], [13.211, 9.904, 7.37], [12.98, 7.091, 4.83], [3.995, 1.016, 2.743], [10.159, 1.335, 2.815], [12.712, 7.379, 11.269], [9.77, 0.805, 11.305], [5.914, 2.899, 5.273], [12.989, 1.779, 3.979], [1.987, 4.993, 13.095], [3.762, 0.918, 7.333], [9.384, 3.358, 13.004], [9.19, 10.585, 12.44], [6.489, 7.47, 4.888], [1.791, 1.689, 10.223], [2.992, 12.462, 13.082], [12.425, 11.298, 3.28], [5.844, 5.611, 8.06], [3.348, 5.344, 10.529], [8.233, 11.632, 9.278], [10.051, 8.995, 5.614], [4.759, 4.846, 2.215], [12.108, 7.902, 1.394], [9.983, 9.789, 9.198], [2.35, 8.852, 12.504], [9.686, 11.155, 2.939], [6.663, 5.504, 11.889], [0.037, 4.039, 2.854], [3.755, 10.35, 3.264], [1.563, 13.174, 7.089], [5.68, 12.938, 6.428], [5.48, 8.067, 0.954]], "Se": [[6.077, 2.703, 2.917], [0.163, 1.162, 8.506], [9.723, 8.605, 11.221], [9.08, 9.496, 1.258], [7.337, 1.378, 6.378], [10.814, 1.574, 5.077], [2.011, 7.557, 10.51], [7.217, 11.48, 11.441], [8.943, 5.634, 12.583], [4.081, 1.429, 9.632], [2.007, 11.651, 1.788], [8.413, 13.089, 2.332], [11.646, 10.842, 5.783], [3.48, 5.43, 7.861], [11.226, 2.638, 11.656], [10.6, 7.053, 4.348], [0.012, 9.391, 12.833], [12.249, 0.596, 1.929], [6.297, 11.191, 7.917], [6.185, 7.892, 8.089], [12.235, 10.59, 9.39], [3.546, 10.664, 11.58], [0.512, 8.649, 3.231], [3.101, 7.641, 1.212], [8.275, 10.261, 4.751], [6.867, 4.346, 9.768], [9.38, 0.444, 8.98], [0.286, 7.591, 7.103], [2.112, 10.883, 7.489], [1.18, 3.976, 10.532], [2.076, 3.326, 1.629], [4.872, 0.477, 0.44], [0.953, 5.107, 4.892], [9.652, 3.538, 2.104], [1.17, 0.498, 12.176], [6.748, 6.602, 2.352], [9.77, 7.973, 7.703], [5.285, 4.026, 13.093], [12.798, 5.768, 0.067], [5.989, 7.79, 11.829], [5.669, 10.281, 1.633], [1.137, 13.125, 4.763], [10.914, 12.191, 12.301], [3.616, 2.681, 5.742], [6.952, 4.942, 5.977], [4.1, 7.583, 4.842], [7.828, 1.693, 12.342], [5.379, 12.298, 4.154]]}}, "run_times": ["a learned potential's quench at 0.5 K/ps in LAMMPS, 4 melts to a run, 4 runs (400 atoms): 4,548 to 4,678 s each on 4 vCPUs (Intel Xeon).", "a learned potential's quench of 6 small cells in LAMMPS (80 atoms): 173 s on 4 vCPUs (Intel Xeon).", "r²SCAN-D3 relaxation, 6 runs (80 atoms): 152 to 451 s each on 16 vCPUs (AMD EPYC, Intel Xeon).", "r²SCAN-D3 single point, 6 runs (80 atoms): 10 to 45 s each on 16 vCPUs (AMD EPYC, Intel Xeon).", "HSE06 single point, 6 runs (80 atoms): 27 to 48 s each on 16 vCPUs (AMD EPYC, Intel Xeon)."]}